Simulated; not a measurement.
{"subject": "Diffusion of the Ni interstitial along the Σ7 (321)[-111] symmetric tilt boundary of NiAl (CsCl type)", "series": ["Interstitials diffusing along the Σ7 (321)[-111] symmetric tilt boundary of NiAl (CsCl type), in which the moving element changes", "Diffusion of the Ni interstitial along grain boundaries of NiAl (CsCl type), in which the boundary changes"], "method": "Plane-wave PAW r²SCAN, at a cutoff of 480 eV, with no spin–orbit coupling, zero-point energy, tunnelling or entropy. The periodic cell has 204 sites and one defect, 9.1 Å from its images. Its size is fixed, as are the atoms at its second boundary, 13.2 Å away. The perfect crystal's cell has 128 sites, and meshes that are about as dense. A learned potential proposed the defect's forms and the hops between them, some of several atoms at once, within about 4.5 Å of the boundary. An optimiser of ours then relaxed on r²SCAN's forces the forms that might be lowest, and the forms and saddles of the lowest routes, aiming at 0.03 eV/Å, on 4 k-points and with a Gaussian smearing of 0.25 eV. Those runs had no spin. Each relaxed hop was traced from end to end, in steps that move no atom by more than about 1 Å, so a short one may have no points but its ends and its top. No frequencies were calculated. Each energy is a single point on 24 k-points, with a search for lower electronic states, extrapolated from a smearing of 0.15 eV. There the program solves a few k-points and interpolates to the rest, and the search's trials take a coarser mesh. The other methods are such single points on r²SCAN's deciding structures, on 24 k-points, scaled to their own volume of NiAl: PBEsol (360 eV, lengths × 0.9993) and RPBE (360 eV, lengths × 1.0186). Lengths, charges and moments are r²SCAN's. A route is a chain of hops that carries the defect on without end, at least partly along the named direction, and its migration barrier is its highest point over that defect's lowest form. Forms with Ni on the other element's site, beside an extra atom of that, were sought too, and a barrier counts from one if it's lowest. Hops to them weren't sought systematically, though any that turned up count, and that atom wasn't followed away. The clean boundary has the crystal's composition, and a strongly bound defect may mean that a real one doesn't. Each migration barrier counts from the lowest state in its own cell, so where the boundary binds the mover it can have a higher one than the crystal and still carry more.", "known_errors": "In random cases without a gap, a second search, twice as hard and on another potential, changed the easiest direction's value by 0.03 eV on average (2% of the mean value), and by over 0.1 eV in 4 of 32, and the other direction's by 0.02 eV on average (1% of the mean value), and by over 0.1 eV in 3 of 32. In tests, mostly of metals' grain boundaries, a new search in a cell of about twice the area changed the easiest direction's value by 0.15 eV on average (8% of the mean value), and by over 0.1 eV in 7 of 12, and the other direction's by 0.13 eV on average (6% of the mean value), and by over 0.1 eV in 3 of 11. One ordered boundary or interface at 0 K isn't a real one, which is more disordered and has many routes.", "lab_check": "Too few measurements could be compared to pass or fail our migration barriers in conducting compounds. The mean error of r²SCAN was 1.56 eV for 3 loosely measured activation energies of guests in films of TiN (205% of their size, with all of ours too high). Such measurements disagree widely, and a film may have open gaps between its grains.", "clean_boundary": {"method": "r²SCAN", "crystal": "CsCl type", "sigma": 7, "disorientation_deg": 38.21, "energy_J_m2": 1.101, "excess_volume_A": 0.23, "work_of_separation_J_m2": 3.0, "roomiest_hole_radius_A": 1.91, "roomiest_hole_radius_in_the_bulk_A": 1.6, "repeat_in_coincidence_cells": 1, "found_by": "A search of 787 trials on interatomic potentials, ranked by the learned PET-MAD, varied the grains' slide, the boundary's number of atoms and its repeat, at the crystal's composition. r²SCAN relaxed the lowest candidates, and this is the lowest of those that ended soundly, or the simplest that ties with it."}, "doubts": ["Some of these results are doubtful; see the notes after them."], "in_the_perfect_crystal": [{"defect": "the Ni interstitial", "searched": {"PET-MAD": {"starts": 82, "forms": 2, "paths": 184}, "r²SCAN": {"forms": 2, "paths": 2, "further_tops_looked_at": 9}}, "forms": [{"form": "A", "atoms_between_sites": ["Ni", "Ni"], "Ni_atom_farthest_off_a_site": {"neighbours_A": {"Ni": [2.08, 2.38, 2.39], "Al": [2.13, 2.13, 2.6, 2.6, 2.61, 2.61]}, "next_atom_beyond_those_A": 2.91, "Voronoi_volume_A3": 10.3, "from_the_nearest_Ni_site_A": 1.04, "Bader_charge_e": -1.79}, "host_atoms_well_off_their_sites": 2, "over_the_lowest_form_eV": {"r²SCAN": 0.0}}, {"form": "B", "atoms_between_sites": ["Al", "Ni"], "Ni_atom_farthest_off_a_site": {"neighbours_A": {"Al": [2.05, 2.27, 2.27], "Ni": [2.14, 2.15]}, "next_atom_beyond_those_A": 2.66, "Voronoi_volume_A3": 10.3, "from_the_nearest_Ni_site_A": 1.6}, "host_atoms_well_off_their_sites": 1, "over_the_lowest_form_eV": {"r²SCAN": 0.22}}], "main_hops": [{"hop": 1, "between_forms": ["A", "B"], "atoms_that_move_A": [["Ni", 0.89]], "Ni_at_the_top": {"neighbours_A": {"Al": [2.05, 2.27, 2.27], "Ni": [2.14, 2.15]}, "next_atom_beyond_those_A": 2.66, "Voronoi_volume_A3": 10.3}, "top": "Its higher end, as no barrier was found between the two.", "top_over_its_two_ends_eV": {"r²SCAN": [0.22, 0.0]}, "top_over_the_lowest_form_eV": {"r²SCAN": 0.22}}], "lowest_route_in_any_direction": {"hops_in_a_repeat": 4, "repeat_A": 5.73, "highest_hop": 1, "migration_barrier_eV": {"r²SCAN": 0.22, "PBEsol": 0.2, "RPBE": 0.18}}}], "at_the_boundary": [{"defect": "the Ni interstitial", "searched": {"PET-MAD": {"starts": 371, "forms": 43, "paths": 1319}, "r²SCAN": {"forms": 9, "paths": 5, "further_tops_looked_at": 55}}, "forms": [{"form": "A", "atoms_between_sites": ["Ni", "Ni"], "Ni_atom_farthest_off_a_site": {"height_A": 0.45, "neighbours_A": {"Al": [2.16, 2.34, 2.56, 2.57, 2.61], "Ni": [2.26, 2.35, 2.42, 2.51]}, "next_atom_beyond_those_A": 3.01, "Voronoi_volume_A3": 11.3, "from_the_nearest_Ni_site_A": 1.18, "Bader_charge_e": -1.42}, "host_atoms_well_off_their_sites": 2, "over_the_lowest_form_eV": {"r²SCAN": 0.0}}, {"form": "B", "atoms_between_sites": ["Ni", "Ni"], "Ni_atom_farthest_off_a_site": {"height_A": 0.45, "neighbours_A": {"Al": [2.16, 2.34, 2.57, 2.57, 2.6], "Ni": [2.25, 2.35, 2.42, 2.52]}, "next_atom_beyond_those_A": 3.02, "Voronoi_volume_A3": 11.3, "from_the_nearest_Ni_site_A": 1.19, "Bader_charge_e": -1.42}, "host_atoms_well_off_their_sites": 2, "over_the_lowest_form_eV": {"r²SCAN": 0.0}}, {"form": "C", "atoms_between_sites": ["Ni", "Ni"], "Ni_atom_farthest_off_a_site": {"height_A": 0.44, "neighbours_A": {"Al": [2.15, 2.35, 2.57, 2.57, 2.6], "Ni": [2.25, 2.36, 2.42, 2.54]}, "next_atom_beyond_those_A": 3.0, "Voronoi_volume_A3": 11.3, "from_the_nearest_Ni_site_A": 1.18, "Bader_charge_e": -1.41}, "host_atoms_well_off_their_sites": 2, "over_the_lowest_form_eV": {"r²SCAN": 0.05}}, {"form": "D", "atoms_between_sites": ["Ni", "Ni"], "Ni_atom_farthest_off_a_site": {"height_A": 0.37, "neighbours_A": {"Ni": [2.2, 2.45, 2.67, 2.72, 2.74], "Al": [2.21, 2.3, 2.32, 2.4]}, "next_atom_beyond_those_A": 2.86, "Voronoi_volume_A3": 11.1, "from_the_nearest_Ni_site_A": 1.69}, "host_atoms_well_off_their_sites": 1, "over_the_lowest_form_eV": {"r²SCAN": 0.13}}, {"form": "E", "atoms_between_sites": ["Ni", "Ni"], "Ni_atom_farthest_off_a_site": {"height_A": 0.37, "neighbours_A": {"Ni": [2.19, 2.43, 2.65, 2.74, 2.75], "Al": [2.22, 2.31, 2.31, 2.4]}, "next_atom_beyond_those_A": 2.82, "Voronoi_volume_A3": 11.1, "from_the_nearest_Ni_site_A": 1.68}, "host_atoms_well_off_their_sites": 1, "over_the_lowest_form_eV": {"r²SCAN": 0.13}}, {"form": "F", "atoms_between_sites": ["Ni", "Ni"], "Ni_atom_farthest_off_a_site": {"height_A": 0.35, "neighbours_A": {"Ni": [2.19, 2.4, 2.56], "Al": [2.24, 2.29, 2.32, 2.39, 2.66]}, "next_atom_beyond_those_A": 2.8, "Voronoi_volume_A3": 11.1, "from_the_nearest_Ni_site_A": 1.7, "Bader_charge_e": -1.83}, "host_atoms_well_off_their_sites": 1, "over_the_lowest_form_eV": {"r²SCAN": 0.14}}, {"form": "G", "atoms_between_sites": ["Al", "Ni", "Ni"], "Ni_atom_farthest_off_a_site": {"height_A": 1.77, "neighbours_A": {"Al": [2.15, 2.45, 2.48, 2.63], "Ni": [2.31, 2.37, 2.48, 2.52, 2.55, 2.78]}, "next_atom_beyond_those_A": 3.05, "Voronoi_volume_A3": 11.2, "from_the_nearest_Ni_site_A": 1.91}, "host_atoms_well_off_their_sites": 3, "over_the_lowest_form_eV": {"r²SCAN": 0.45}}], "main_hops": [{"hop": 1, "between_forms": ["B", "E"], "atoms_that_move_A": [["Ni", 2.37]], "Ni_at_the_top": {"height_A": 0.34, "neighbours_A": {"Ni": [2.2, 2.3, 2.44], "Al": [2.21, 2.36, 2.38]}, "next_atom_beyond_those_A": 2.77, "Voronoi_volume_A3": 11.5, "Bader_charge_e": -1.34}, "top_over_its_two_ends_eV": {"r²SCAN": [0.21, 0.08]}, "top_over_the_lowest_form_eV": {"r²SCAN": 0.21}}, {"hop": 2, "between_forms": ["A", "F"], "atoms_that_move_A": [["Ni", 2.21], ["Ni", 0.82]], "Ni_at_the_top": {"height_A": 0.34, "neighbours_A": {"Ni": [2.2, 2.31, 2.43], "Al": [2.21, 2.36, 2.37]}, "next_atom_beyond_those_A": 2.77, "Voronoi_volume_A3": 11.5, "Bader_charge_e": -1.36}, "top_over_its_two_ends_eV": {"r²SCAN": [0.21, 0.07]}, "top_over_the_lowest_form_eV": {"r²SCAN": 0.21}}, {"hop": 3, "between_forms": ["B", "E"], "atoms_that_move_A": [["Ni", 2.59], ["Ni", 1.26]], "Ni_at_the_top": {"height_A": 0.31, "neighbours_A": {"Al": [2.18, 2.2, 2.27], "Ni": [2.35, 2.36, 2.39, 2.58, 2.6]}, "next_atom_beyond_those_A": 2.97, "Voronoi_volume_A3": 11.3, "Bader_charge_e": -1.46}, "top_over_its_two_ends_eV": {"r²SCAN": [0.55, 0.42]}, "top_over_the_lowest_form_eV": {"r²SCAN": 0.55}}, {"hop": 4, "between_forms": ["F", "G"], "atoms_that_move_A": [["Ni", 2.45], ["Ni", 1.63], ["Al", 1.41], ["Ni", 0.81]], "Ni_at_the_top": {"height_A": 1.66, "neighbours_A": {"Al": [2.19, 2.32, 2.7], "Ni": [2.34, 2.39, 2.4, 2.54, 2.61]}, "next_atom_beyond_those_A": 3.01, "Voronoi_volume_A3": 12.2}, "top_over_its_two_ends_eV": {"r²SCAN": [0.67, 0.36]}, "top_over_the_lowest_form_eV": {"r²SCAN": 0.81}}, {"hop": 5, "between_forms": ["A", "G"], "atoms_that_move_A": [["Ni", 2.43], ["Ni", 2.19], ["Ni", 2.15], ["Al", 1.38]], "Ni_at_the_top": {"height_A": 0.84, "neighbours_A": {"Al": [2.23, 2.34, 2.35, 2.51, 2.51], "Ni": [2.35, 2.38, 2.41, 2.82]}, "next_atom_beyond_those_A": 3.29, "Voronoi_volume_A3": 11.6, "Bader_charge_e": -1.87}, "top_over_its_two_ends_eV": {"r²SCAN": [1.5, 1.05]}, "top_over_the_lowest_form_eV": {"r²SCAN": 1.5}}], "lowest_route_along_[-111]": {"hops_in_a_repeat": 2, "repeat_A": {"[-111]": 4.96, "[1-45]": 0.0}, "highest_hop": 3, "migration_barrier_eV": {"r²SCAN": 0.55, "PBEsol": 0.57, "RPBE": 0.5}}, "lowest_route_along_[1-45]": {"hops_in_a_repeat": 3, "repeat_A": {"[-111]": 1.65, "[1-45]": 6.19}, "highest_hop": 5, "migration_barrier_eV": {"r²SCAN": 1.5, "PBEsol": 1.38, "RPBE": 1.29}}}], "result": {"in the perfect crystal": {"migration_barrier_eV": {"r²SCAN": 0.22, "PBEsol": 0.2, "RPBE": 0.18}}, "along [-111]": {"migration_barrier_eV": {"r²SCAN": 0.55, "PBEsol": 0.57, "RPBE": 0.5}}, "along [1-45]": {"migration_barrier_eV": {"r²SCAN": 1.5, "PBEsol": 1.38, "RPBE": 1.29}}, "segregation_energy_eV_negative_if_bound": {"r²SCAN": -3.33, "PBEsol": -3.21, "RPBE": -2.96}, "easiest_top_over_the_lowest_state_in_the_perfect_crystal_eV": {"r²SCAN": -2.78, "PBEsol": -2.64, "RPBE": -2.46}, "easiest_direction_less_the_perfect_crystal_eV": {"r²SCAN": 0.33, "PBEsol": 0.37, "RPBE": 0.32}, "agreement": "The methods agree on the sign. In r²SCAN, PBEsol and RPBE the migration barrier is higher along the boundary. They span 0.05 eV, or 14% of the largest.", "with_the_segregation_energy_counted": {"about": "That difference plus the segregation energy is the change in the activation energy of the flux that this defect carries, while it's dilute and in equilibrium with the perfect crystal. A strongly bound one soon fills its sites, and then gains less. Another defect may carry more.", "easiest_direction_less_the_perfect_crystal_eV": {"r²SCAN": -3.0, "PBEsol": -2.84, "RPBE": -2.64}, "agreement": "The methods agree on the sign. In r²SCAN, PBEsol and RPBE that flux has a lower activation energy along the boundary. They span 0.36 eV, or 12% of the largest."}, "log10_rates": {"about": "The common logarithm of (kT/h) exp(−E/kT), per second, with that migration barrier as E. The prefactor is assumed, and entropies and correlation are left out, so it may be off by a few powers of ten. It's for a defect that is already there.", "at_100_C": {"easiest direction": {"r²SCAN": 5.5, "PBEsol": 5.2, "RPBE": 6.1, "spread": 0.9}, "perfect crystal": {"r²SCAN": 9.9, "PBEsol": 10.2, "RPBE": 10.5, "spread": 0.6}}, "at_400_C": {"easiest direction": {"r²SCAN": 9.0, "PBEsol": 8.9, "RPBE": 9.4, "spread": 0.5}, "perfect crystal": {"r²SCAN": 11.5, "PBEsol": 11.6, "RPBE": 11.8, "spread": 0.3}}}}, "structures": {"of": "the Ni interstitial, at the boundary, relaxed in r²SCAN", "cell_A": [[8.267, -6.1864, 0.0], [6.6136, 6.1864, 0.0], [0.0, 0.0, 26.4882]], "boundary_at_z_A": 13.24, "symbols": "Al Al Al Al Al Al Al Al Al Al Al Al Al Al Al Ni Ni Ni Ni Ni Ni Ni Ni Ni Ni Ni Ni Ni Ni Ni Al Al Al Al Al Al Al Al Al Al Al Al Al Al Al Al Al Al Al Al Al Al Al Al Al Al Al Al Al Al Al Al Al Al Al Al Al Al Al Al Al Al Al Al Al Al Al Al Al Al Al Al Al Al Al Al Al Al Al Al Al Al Al Al Al Al Al Al Al Al Al Al Al Al Al Al Al Al Al Al Al Al Al Al Al Al Al Ni Ni Ni Ni Ni Ni Ni Ni Ni Ni Ni Ni Ni Ni Ni Ni Ni Ni Ni Ni Ni Ni Ni Ni Ni Ni Ni Ni Ni Ni Ni Ni Ni Ni Ni Ni Ni Ni Ni Ni Ni Ni Ni Ni Ni Ni Ni Ni Ni Ni Ni Ni Ni Ni Ni Ni Ni Ni Ni Ni Ni Ni Ni Ni Ni Ni Ni Ni Ni Ni Ni Ni Ni Ni Ni Ni Ni Ni Ni Ni Ni Ni Ni Ni Ni Ni Ni Ni", "lowest_form_A": [[4.07, 5.17, 0.62], [4.09, 1.24, 1.09], [2.44, 1.02, 24.66], [2.53, 4.99, 24.97], [0.86, 2.94, 26.01], [9.03, 5.17, 0.62], [9.05, 1.24, 1.09], [7.4, 1.02, 24.66], [7.49, 4.99, 24.97], [5.82, 2.94, 26.01], [13.99, 5.17, 0.62], [14.01, 1.24, 1.09], [12.36, 1.02, 24.66], [12.45, 4.99, 24.97], [10.78, 2.94, 26.01], [1.58, 5.12, 0.62], [1.61, 1.28, 1.19], [5.0, 4.94, 24.97], [4.84, 0.95, 25.12], [3.29, 2.98, 26.04], [6.54, 5.12, 0.62], [6.57, 1.28, 1.19], [9.96, 4.94, 24.97], [9.8, 0.95, 25.12], [8.25, 2.98, 26.04], [11.5, 5.12, 0.62], [11.53, 1.28, 1.19], [14.92, 4.94, 24.97], [14.76, 0.95, 25.12], [13.21, 2.98, 26.04], [5.65, 3.44, 2.12], [2.43, 5.67, 2.79], [2.38, 1.67, 3.54], [4.05, 3.89, 4.3], [5.72, 6.09, 5.08], [0.76, 2.1, 5.85], [2.44, 4.32, 6.65], [2.4, 0.35, 7.31], [4.08, 2.56, 8.14], [5.76, 4.78, 8.95], [0.74, 0.7, 9.64], [2.51, 3.02, 10.45], [4.23, 5.17, 11.46], [4.17, 1.1, 11.77], [5.81, 3.24, 12.77], [2.56, 1.04, 13.9], [2.49, 5.0, 14.27], [0.96, 2.78, 15.38], [4.18, 0.53, 16.12], [4.24, 4.55, 16.82], [2.57, 2.31, 17.59], [0.91, 0.1, 18.37], [5.88, 4.09, 19.14], [4.2, 1.86, 19.91], [4.24, 5.84, 20.61], [2.56, 3.63, 21.4], [0.86, 1.4, 22.23], [5.91, 5.47, 22.89], [4.17, 3.06, 23.74], [10.62, 3.44, 2.12], [7.39, 5.69, 2.78], [7.34, 1.67, 3.53], [9.0, 3.89, 4.26], [10.68, 6.1, 5.05], [5.72, 2.13, 5.82], [7.38, 4.33, 6.58], [7.37, 0.35, 7.32], [9.04, 2.55, 8.09], [10.68, 4.74, 8.7], [5.72, 0.78, 9.54], [7.43, 3.16, 10.47], [9.06, 5.17, 11.32], [9.08, 1.22, 11.73], [10.86, 3.47, 12.7], [7.47, 1.0, 13.87], [7.51, 4.96, 14.38], [5.93, 2.82, 15.44], [9.15, 0.51, 16.04], [9.18, 4.53, 16.86], [7.54, 2.32, 17.62], [5.87, 0.1, 18.4], [10.81, 4.08, 19.2], [9.16, 1.86, 19.92], [9.2, 5.85, 20.63], [7.52, 3.64, 21.43], [5.82, 1.4, 22.25], [10.87, 5.47, 22.9], [9.13, 3.06, 23.75], [15.58, 3.44, 2.14], [12.35, 5.68, 2.78], [12.3, 1.66, 3.55], [13.97, 3.89, 4.32], [15.64, 6.09, 5.07], [10.68, 2.09, 5.81], [12.36, 4.33, 6.58], [12.33, 0.32, 7.34], [14.02, 2.54, 8.13], [15.71, 4.78, 8.94], [10.66, 0.75, 9.6], [12.44, 3.02, 10.41], [14.07, 5.16, 11.24], [14.03, 1.24, 11.74], [15.74, 3.32, 12.73], [12.47, 1.06, 13.88], [12.46, 4.83, 14.83], [10.86, 2.76, 15.42], [14.12, 0.48, 16.06], [14.17, 4.52, 16.88], [12.49, 2.28, 17.63], [10.83, 0.09, 18.35], [15.8, 4.09, 19.12], [14.12, 1.85, 19.91], [14.17, 5.84, 20.61], [12.48, 3.63, 21.42], [10.78, 1.39, 22.24], [15.83, 5.46, 22.88], [14.09, 3.06, 23.74], [3.13, 3.4, 2.06], [4.92, 5.71, 2.77], [4.85, 1.67, 3.5], [1.59, 3.88, 4.36], [3.25, 6.08, 5.07], [3.24, 2.12, 5.84], [4.92, 4.31, 6.59], [4.88, 0.38, 7.3], [1.62, 2.56, 8.18], [3.33, 4.75, 8.98], [3.19, 0.71, 9.59], [4.96, 3.01, 10.43], [1.65, 1.25, 11.76], [1.78, 5.2, 11.42], [3.35, 3.2, 12.78], [5.75, -0.64, 12.8], [4.99, 4.92, 14.39], [4.99, 1.23, 14.0], [1.7, 0.5, 16.06], [1.79, 4.54, 16.77], [5.04, 2.32, 17.65], [3.38, 0.1, 18.38], [3.4, 4.07, 19.12], [1.71, 1.88, 19.87], [1.78, 5.85, 20.65], [5.04, 3.6, 21.46], [3.3, 1.44, 22.18], [3.49, 5.4, 22.85], [1.69, 3.16, 23.66], [8.08, 3.4, 2.04], [9.88, 5.72, 2.76], [9.81, 1.66, 3.5], [6.54, 3.89, 4.32], [8.21, 6.1, 5.04], [8.2, 2.12, 5.81], [9.86, 4.3, 6.5], [9.84, 0.34, 7.36], [6.56, 2.62, 8.14], [8.25, 4.74, 8.82], [8.16, 0.81, 9.57], [9.92, 3.04, 10.35], [6.63, 1.31, 11.67], [6.75, 5.27, 12.0], [8.39, 3.26, 12.82], [9.99, 1.17, 13.87], [9.99, 4.91, 14.54], [8.42, 2.79, 15.36], [6.67, 0.57, 16.12], [6.74, 4.54, 16.83], [9.99, 2.31, 17.66], [8.37, 0.11, 18.34], [8.35, 4.08, 19.16], [6.67, 1.89, 19.9], [6.74, 5.85, 20.67], [10.0, 3.59, 21.48], [8.26, 1.43, 22.19], [8.45, 5.42, 22.86], [6.64, 3.16, 23.68], [13.05, 3.4, 2.07], [14.84, 5.71, 2.77], [14.77, 1.67, 3.53], [11.5, 3.88, 4.33], [13.17, 6.11, 5.05], [13.16, 2.1, 5.85], [14.84, 4.32, 6.62], [14.79, 0.32, 7.39], [11.53, 2.53, 8.1], [13.23, 4.74, 8.86], [13.09, 0.76, 9.6], [14.93, 3.03, 10.4], [11.52, 1.27, 11.74], [11.42, 5.13, 10.79], [13.33, 3.22, 12.9], [14.97, 1.09, 13.89], [14.87, 4.89, 14.46], [13.42, 2.71, 15.42], [11.62, 0.5, 16.02], [11.63, 4.49, 16.98], [14.97, 2.29, 17.63], [13.31, 0.08, 18.35], [13.3, 4.07, 19.15], [11.62, 1.86, 19.9], [11.7, 5.86, 20.69], [14.96, 3.6, 21.44], [13.22, 1.43, 22.18], [13.41, 5.41, 22.86], [11.6, 3.16, 23.67], [3.46, 2.84, 15.35]], "top_of_the_easiest_route_A": [[4.07, 5.17, 0.62], [4.09, 1.24, 1.09], [2.44, 1.02, 24.66], [2.53, 4.99, 24.97], [0.86, 2.94, 26.01], [9.03, 5.17, 0.62], [9.05, 1.24, 1.09], [7.4, 1.02, 24.66], [7.49, 4.99, 24.97], [5.82, 2.94, 26.01], [13.99, 5.17, 0.62], [14.01, 1.24, 1.09], [12.36, 1.02, 24.66], [12.45, 4.99, 24.97], [10.78, 2.94, 26.01], [1.58, 5.12, 0.62], [1.61, 1.28, 1.19], [5.0, 4.94, 24.97], [4.84, 0.95, 25.12], [3.29, 2.98, 26.04], [6.54, 5.12, 0.62], [6.57, 1.28, 1.19], [9.96, 4.94, 24.97], [9.8, 0.95, 25.12], [8.25, 2.98, 26.04], [11.5, 5.12, 0.62], [11.53, 1.28, 1.19], [14.92, 4.94, 24.97], [14.76, 0.95, 25.12], [13.21, 2.98, 26.04], [5.65, 3.44, 2.12], [2.43, 5.68, 2.79], [2.39, 1.67, 3.53], [4.06, 3.9, 4.28], [5.73, 6.1, 5.05], [0.77, 2.12, 5.83], [2.44, 4.33, 6.59], [2.42, 0.35, 7.3], [4.11, 2.58, 8.1], [5.78, 4.76, 8.87], [0.76, 0.77, 9.53], [2.47, 3.16, 10.49], [4.12, 5.2, 11.36], [4.06, 1.17, 11.75], [5.82, 3.41, 12.74], [2.58, 1.22, 13.95], [2.49, 4.96, 14.37], [0.93, 2.76, 15.42], [4.2, 0.56, 16.1], [4.21, 4.55, 16.9], [2.55, 2.32, 17.63], [0.9, 0.1, 18.4], [5.85, 4.09, 19.2], [4.19, 1.86, 19.93], [4.23, 5.85, 20.63], [2.55, 3.63, 21.44], [0.86, 1.4, 22.25], [5.91, 5.47, 22.9], [4.17, 3.06, 23.75], [10.62, 3.44, 2.13], [7.39, 5.68, 2.78], [7.35, 1.66, 3.53], [9.02, 3.89, 4.29], [10.69, 6.1, 5.06], [5.73, 2.11, 5.8], [7.4, 4.32, 6.55], [7.38, 0.33, 7.33], [9.06, 2.53, 8.09], [10.78, 4.77, 8.85], [5.7, 0.78, 9.58], [7.45, 3.02, 10.4], [9.16, 5.16, 10.89], [9.06, 1.22, 11.73], [10.62, 3.46, 12.71], [7.5, 1.02, 13.88], [7.37, 4.83, 14.72], [5.9, 2.76, 15.44], [9.14, 0.49, 16.05], [9.17, 4.51, 16.91], [7.53, 2.28, 17.62], [5.86, 0.1, 18.36], [10.82, 4.08, 19.12], [9.15, 1.85, 19.9], [9.2, 5.84, 20.62], [7.51, 3.63, 21.43], [5.82, 1.39, 22.24], [10.87, 5.46, 22.88], [9.13, 3.06, 23.74], [15.57, 3.44, 2.12], [12.35, 5.68, 2.79], [12.31, 1.67, 3.54], [13.98, 3.89, 4.31], [15.66, 6.09, 5.08], [10.69, 2.1, 5.83], [12.37, 4.33, 6.62], [12.34, 0.34, 7.33], [14.02, 2.55, 8.13], [15.7, 4.78, 8.95], [10.68, 0.7, 9.65], [12.42, 3.03, 10.42], [14.12, 5.17, 11.45], [14.04, 1.19, 11.77], [15.66, 3.23, 12.78], [12.48, 1.0, 13.89], [12.4, 5.0, 14.32], [10.89, 2.77, 15.36], [14.1, 0.52, 16.1], [14.14, 4.53, 16.8], [12.48, 2.31, 17.57], [10.82, 0.09, 18.37], [15.78, 4.08, 19.14], [14.11, 1.88, 19.91], [14.16, 5.83, 20.6], [12.48, 3.64, 21.4], [10.78, 1.4, 22.22], [15.83, 5.47, 22.89], [14.09, 3.06, 23.74], [3.13, 3.4, 2.05], [4.93, 5.72, 2.76], [4.85, 1.67, 3.5], [1.6, 3.88, 4.33], [3.26, 6.09, 5.05], [3.25, 2.12, 5.81], [4.93, 4.31, 6.56], [4.89, 0.37, 7.33], [1.62, 2.61, 8.15], [3.32, 4.75, 8.85], [3.22, 0.85, 9.53], [4.96, 3.06, 10.42], [1.77, 5.26, 11.98], [3.41, 3.28, 12.82], [5.03, 1.17, 13.9], [4.95, 4.9, 14.59], [3.46, 2.85, 15.41], [1.7, 0.51, 16.11], [1.75, 4.53, 16.82], [5.03, 2.33, 17.67], [3.38, 0.12, 18.36], [3.37, 4.08, 19.18], [1.7, 1.88, 19.9], [1.77, 5.85, 20.67], [5.03, 3.6, 21.49], [3.3, 1.43, 22.19], [3.49, 5.42, 22.86], [1.68, 3.16, 23.68], [8.09, 3.4, 2.06], [9.89, 5.71, 2.76], [9.81, 1.66, 3.52], [6.54, 3.89, 4.32], [8.22, 6.1, 5.03], [8.22, 2.1, 5.82], [9.88, 4.31, 6.57], [9.85, 0.32, 7.38], [6.58, 2.56, 8.1], [8.25, 4.71, 8.77], [8.14, 0.77, 9.59], [9.97, 2.98, 10.32], [6.53, 1.25, 11.75], [6.65, 5.2, 11.14], [8.22, 3.13, 12.86], [10.0, 1.1, 13.88], [9.97, 4.94, 14.68], [8.45, 2.73, 15.39], [6.66, 0.49, 16.03], [6.67, 4.5, 16.96], [10.0, 2.29, 17.61], [8.34, 0.08, 18.33], [8.33, 4.06, 19.17], [6.66, 1.87, 19.9], [6.73, 5.87, 20.69], [9.99, 3.59, 21.44], [8.26, 1.43, 22.17], [8.45, 5.41, 22.86], [6.64, 3.16, 23.68], [13.05, 3.4, 2.07], [14.85, 5.71, 2.77], [14.78, 1.67, 3.51], [11.52, 3.88, 4.35], [13.18, 6.09, 5.06], [13.17, 2.12, 5.85], [14.85, 4.31, 6.6], [14.81, 0.34, 7.32], [11.54, 2.54, 8.14], [13.27, 4.76, 8.96], [13.12, 0.72, 9.62], [14.88, 3.02, 10.42], [11.53, 1.3, 11.78], [11.69, 5.2, 11.26], [13.16, 3.25, 12.78], [15.01, 0.98, 13.93], [14.88, 4.89, 14.41], [13.4, 2.79, 15.3], [11.6, 0.5, 16.05], [11.66, 4.54, 16.78], [14.94, 2.31, 17.64], [13.29, 0.12, 18.38], [13.29, 4.07, 19.1], [11.62, 1.88, 19.86], [11.69, 5.86, 20.66], [14.96, 3.6, 21.47], [13.22, 1.44, 22.18], [13.41, 5.41, 22.85], [11.6, 3.16, 23.66], [1.87, -0.68, 12.94], [1.6, 1.28, 11.66]]}, "notes_on_the_results": {"doubts": ["For the Ni interstitial, at the boundary: its highest hop along [1-45] moves 4 atoms at once, by 8.2 Å in all, in a cell only 9.1 Å wide, so its barrier may depend on that width."]}, "run_times": ["search for forms and paths on the learned potential PET-MAD (205 atoms): 16,654 s on 16 vCPUs (AMD EPYC).", "r²SCAN relaxations of forms, paths and saddles in the DFT code, 24 runs (205 atoms): 92 to 821 s each on 16 vCPUs (AMD EPYC, Intel Xeon).", "search for forms and paths on the learned potential PET-MAD, 15 runs (129 to 205 atoms): 3 to 4,826 s each on 8 vCPUs (AMD EPYC, Intel Xeon).", "r²SCAN single point, with a search for lower electronic states, in the DFT code, 16 runs (128 to 205 atoms): 30 to 51 s each on one H200.", "PBEsol stresses of the perfect crystal, for its lattice, in the DFT code (2 atoms): 5 s on 16 vCPUs (AMD EPYC).", "PBEsol single point, with a search for lower electronic states, in the DFT code, 8 runs (128 to 205 atoms): 16 to 24 s each on one H200.", "RPBE stresses of the perfect crystal, for its lattice, in the DFT code (2 atoms): 7 s on 16 vCPUs (AMD EPYC).", "RPBE single point, with a search for lower electronic states, in the DFT code, 7 runs (129 to 205 atoms): 17 to 23 s each on one H200.", "r²SCAN relaxations of forms, paths and saddles in the DFT code, 7 runs (129 atoms): 209 to 2,313 s each on 8 vCPUs (AMD EPYC).", "r²SCAN single point, with a search for lower electronic states, in the DFT code (129 atoms): 33 s on one H100.", "RPBE single point, with a search for lower electronic states, in the DFT code (128 atoms): 18 s on one H100."]}